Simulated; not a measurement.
{"series": "Adsorption of ammonia and the methylamines on TiN(111), with a full layer of NH in the places of the next N", "what_changes": "the number of methyl groups", "about": "These values are gathered from the members' own records, and the series may have further members that aren't given here. A pair of members is compared in the methods that have both. The methods disagree on it if two put it in opposite orders, each by more than any stated margin, and it's otherwise too close to tell if one is within that margin. Signs are counted likewise. A percentage is null where the mean size is within the margin. Agreement between methods doesn't show that they're right.", "quantities": [{"quantity": "adsorption energy, in eV", "methods_and_checks": ["Plane-wave PAW DFT, with one adsorbate in a periodic slab's cell. A learned potential proposed the poses, r²SCAN+rVV10 relaxed the best, and the other functionals took its lowest structure, which they relaxed again on metals and left as it was elsewhere, so another form may be lower in them. Each value is for the lowest structure found in which the adsorbate stays whole, counted from the clean slab and the free adsorbate, and is negative for binding. A member that reacted in every start, or in effect in its lowest structure, is missing. Reactions weren't searched for and no barrier was calculated, so a member with no remark on a lower product may be only metastable too. Members can also differ in their cell, as each one's coverage shows, and unlike surfaces in their slab's thickness and in how fully they're ended."], "members": [{"member": "NH3", "note": "1.1 per nm²; hydrogen-bonded; its class is unchecked against measurements", "r²SCAN+rVV10": -0.23, "rev-vdW-DF2": -0.2, "vdW-DF2": -0.2}, {"member": "MeNH2", "note": "1.1 per nm²; no bond to the surface; its class is unchecked against measurements", "r²SCAN+rVV10": -0.33, "rev-vdW-DF2": -0.27, "vdW-DF2": -0.27}, {"member": "HNMe2", "note": "1.1 per nm²; no bond to the surface; its class is unchecked against measurements", "r²SCAN+rVV10": -0.43, "rev-vdW-DF2": -0.36, "vdW-DF2": -0.35}, {"member": "NMe3", "note": "1.1 per nm²; hydrogen-bonded; its class is unchecked against measurements", "r²SCAN+rVV10": -0.44, "rev-vdW-DF2": -0.42, "vdW-DF2": -0.43}], "agreement": {"margin": 0.05, "all methods": {"on_each_member's_sign": {"agree": 4, "disagree": 0}, "on_each_pair's_order": {"agree": 5, "disagree": 0, "too_close_to_tell": 1}}, "rev-vdW-DF2 against r²SCAN+rVV10": {"on_each_member's_sign": {"agree": 4, "disagree": 0}, "on_each_pair's_order": {"agree": 5, "disagree": 0, "too_close_to_tell": 1}, "mean_difference": 0.045, "mean_absolute_difference_as_percent_of_the_mean_size": 12.6, "mean_absolute_difference_in_changes_between_members_as_percent_of_their_mean_size": 24.7}, "vdW-DF2 against r²SCAN+rVV10": {"on_each_member's_sign": {"agree": 4, "disagree": 0}, "on_each_pair's_order": {"agree": 5, "disagree": 0, "too_close_to_tell": 1}, "mean_difference": 0.045, "mean_absolute_difference_as_percent_of_the_mean_size": 12.6, "mean_absolute_difference_in_changes_between_members_as_percent_of_their_mean_size": 32.9}}}]}